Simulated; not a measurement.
{"material": "Fd-3m C(100) on Pnma SrSnO₃(010)", "family": "junctions of semiconductors and insulators", "design": {"substrate": "SrSnO3", "film": "C", "fit": 1}, "method": "One abrupt interface between two stoichiometric slabs in vacuum, at 0 K, with the film strained to the substrate. Indices are on the axes of each space group's standard setting. Each crystal was relaxed beforehand in r²SCAN+rVV10 in VASP. The learned potential PET-MAD ranked its faces and endings, and with D3 chose the arrangement, and but for magnetic metals and some other magnets set the film's thinning and inner displacements and each slab's far face, which DFT holds as they are. r²SCAN+rVV10 in our DFT code (PAW, 480 eV, dipole correction) relaxed up to 6 Å on each side of the interface, and the same atoms of each slab alone, for up to three pairs of endings. The values are those of the pair with the highest work of separation less the cost of its two cuts, which is the potential's less what the bare slabs gain in DFT. A bare slab of diamond, Si, Ge or SiC is then run again, as a single point, from parallel and opposed spins on its atoms that lack a fourth neighbour. If that lowers it by over 0.02 J/m², the joined cell is run from the same start. The bare slab is also started with 2 µB on any atom that has only two neighbours, and relaxed from that. A cell that spin lowers by over 0.005 J/m², and leaves with a force of over 0.3 eV/Å, is relaxed again with it, and each cell's lowest state counts. That is done for the first pair of endings, and for any other that trails it by less than the first's bare slabs gain plus 0.15 J/m², and their ranking then counts each joined cell's gain too. Band edges are those of the unstrained bulk crystals in HSE06, plus any spin–orbit shift, lined up by the atoms' potentials in each slab's middle, and followed to the interface along any field there. The spin–orbit shifts of SrSnO₃ are from r²SCAN in VASP.", "check_against_measurements": {"summary": "The valence offsets were compared with published measurements on 103 pairs, whatever face was measured, and the conduction offsets on 40, many of them derived from measured gaps. They were 0.91 and 0.93 eV off (root mean square). Half of the valence offsets were within 0.38 eV, but 19 missed by over 1 eV, and the worst by 3.9 eV. Sorted afterwards, those with a face that is said to be made neutral by a partly filled plane, or with a warning of a field, did no better than predicting no change, and those with a gap of over 6 eV were about 1.2 eV off. The work and the dipole are unchecked. About a fifth of the library was added after this comparison: most of its magnets, ordered alloys and semimetals, every crystal of over 24 atoms, and those with Pr, Nd or a noble gas.", "properties": {"valence offset": {"bar": "missed, with a mean error in a change of 0.92 eV, against a bar of 0.35 and 1.76 for predicting no change", "least_change_taken_as_resolved": "0.95 eV"}, "conduction offset": {"bar": "missed, with a mean error in a change of 0.70 eV, against a bar of 0.35 and 1.42 for predicting no change", "least_change_taken_as_resolved": "0.95 eV"}}}, "known_limit": "Our DFT code often warns that a k-mesh, which is shifted off Γ, lacks the crystal's symmetry. For 107 bulk crystals with that warning, the HSE06 gaps were within 0.1 eV of VASP's. Its effect on the slabs is untested.", "warnings": ["Nothing tests how far the two crystals would react in time, or whether this interface could be grown. Other faces, endings or oxygen contents can give very different values."], "caution": "Some of these results are doubtful; see the notes after them.", "substrate": {"formula": "SrSnO3", "space_group": "Pnma", "lattice_lengths_A": [5.719, 8.081, 5.718], "face": "(010)", "cells_in_the_ending": 1, "outer_planes_before_relaxing": "Sn₂O₂, O₂ at 0.6 Å, Sr₂O₂ at 2.3 Å", "on_the_relaxed_bare_face": "each element's outermost atom lies at a depth of 0.0 Å for O, 0.3 Å for Sn and 2.2 Å for Sr", "hse06_gap_eV": 3.57, "r2scan_rvv10_gap_without_spin_orbit_coupling_eV": 2.65, "spin_orbit_coupling_included": true, "bare_ionisation_energy_eV": 7.12, "bare_electron_affinity_eV": 3.54}, "film": {"formula": "C", "space_group": "Fd-3m", "lattice_lengths_A": [3.559, 3.559, 3.559], "face": "(100)", "cells_in_the_ending": 1, "outer_planes_before_relaxing": "C, C at 0.9 Å, C at 1.8 Å, C at 2.7 Å", "note": "The lattice lengths are the unstrained crystal's, and the bare levels the strained film's.", "hse06_gap_eV": 5.3, "r2scan_rvv10_gap_without_spin_orbit_coupling_eV": 4.34, "spin_orbit_coupling_included": false, "bare_ionisation_energy_eV": 6.62, "bare_electron_affinity_eV": 1.31}, "fit": "5 cells of C(100) on 1 of SrSnO₃(010), with [01-3] along [001], in 32.7 Å² and 140 atoms; the film is strained by +1.6% and +1.6% in the plane and −0.3% along its normal", "values": {"valence_offset_eV": 1.5, "conduction_offset_eV": 3.23, "work_of_separation_J_per_m2": null, "shortest_distance_across_A": 1.22, "interface_dipole_eV": 1.0, "alignment": "staggered (type II), with the lower conduction edge in SrSnO₃ and the higher valence edge in C"}, "standard_errors": {}, "definitions": {"valence_offset_eV": "The film's valence edge less the substrate's.", "conduction_offset_eV": "The film's conduction edge less the substrate's.", "work_of_separation_J_per_m2": "The energy to part the interface into two relaxed slabs, with the film still strained.", "shortest_distance_across_A": "The shortest distance between an atom of the substrate and one of the film.", "interface_dipole_eV": "How far joining raises the film's levels against the substrate's, from where a common vacuum level puts them."}, "search": ["SrSnO₃ ends, before relaxing and in one cell of its face, in Sn₂O₂, O₂ at 0.6 Å, Sr₂O₂ at 2.3 Å", "C ends, before relaxing and in one cell of its face, in C, C at 0.9 Å, C at 1.8 Å, C at 2.7 Å", "the far face of C, away from the interface, is capped with hydrogen, which the count of atoms includes"], "other_endings": [], "bonding": "shortest distance across 1.22 Å (C–O, the film's atom first); contacts within 1.17 times their covalent radii and 0.7 Å of both atoms' shortest: C–O 6.1 per nm² at 1.22–1.40 Å, C–Sn 6.1 per nm² at 2.14–2.36 Å", "structure": {"cell_A": [[5.718, 0.0, 0.0], [0.0, 5.719, 0.0], [0.0, 0.0, 48.0]], "symbols": "Sr Sr O O O O Sn Sn O O Sr Sr O O O O Sn Sn O O Sr Sr O O O O Sn Sn O O Sr Sr O O O O Sn Sn O O Sr Sr O O O O Sn Sn O O C C C C C C C C C C C C C C C C H H C C C C C C C C C C C C C C C C H H C C C C C C C C C C C C C C C C H H C C C C C C C C C C C C C C C C H H C C C C C C C C C C C C C C C C H H", "substrate_atoms": 50, "positions_from_the_learned_potential_A": [[2.77, 5.52, 7.04], [0.09, 2.67, 7.04], [2.56, 2.95, 6.87], [0.3, 0.09, 6.87], [4.04, 1.17, 8.67], [4.54, 4.03, 8.66], [2.87, 2.85, 8.88], [5.71, 5.71, 8.88], [1.67, 4.52, 9.16], [1.19, 1.66, 9.16], [2.84, 0.16, 10.94], [0.02, 3.02, 10.94], [3.23, 2.78, 10.91], [5.35, 5.64, 10.91], [1.24, 1.62, 12.65], [1.62, 4.47, 12.65], [0.0, 0.0, 12.93], [2.86, 2.86, 12.93], [4.48, 4.1, 13.21], [4.1, 1.24, 13.21], [2.89, 5.57, 14.95], [5.69, 2.71, 14.95], [2.48, 2.93, 14.95], [0.38, 0.07, 14.95], [4.1, 1.24, 16.69], [4.48, 4.1, 16.69], [2.86, 2.86, 16.97], [0.0, 0.0, 16.97], [1.62, 4.47, 17.25], [1.24, 1.62, 17.25], [2.83, 0.15, 18.99], [0.03, 3.01, 18.99], [3.24, 2.79, 18.99], [5.34, 5.65, 18.99], [1.29, 1.58, 20.72], [1.57, 4.43, 20.76], [0.0, 0.01, 20.99], [2.86, 2.86, 21.03], [4.43, 4.16, 21.23], [4.14, 1.29, 21.25], [2.87, 5.59, 22.89], [0.02, 2.74, 22.81], [2.36, 2.95, 23.2], [0.51, 0.14, 23.03], [4.24, 1.4, 24.26], [4.43, 4.2, 24.18], [3.23, 2.86, 25.15], [5.48, 5.69, 24.89], [1.67, 4.95, 25.58], [0.45, 2.52, 25.74], [4.57, 5.09, 40.13], [5.65, 4.38, 39.29], [5.08, 3.24, 38.4], [3.93, 3.81, 37.52], [4.5, 4.96, 36.63], [5.65, 4.39, 35.75], [5.08, 3.24, 34.86], [3.93, 3.81, 33.98], [4.51, 4.96, 33.09], [5.65, 4.39, 32.2], [5.08, 3.24, 31.32], [3.94, 3.81, 30.42], [4.52, 4.96, 29.57], [0.01, 4.37, 28.69], [5.1, 3.29, 27.76], [4.11, 4.16, 26.99], [5.02, 0.27, 40.39], [4.39, 4.72, 41.13], [2.28, 0.51, 40.13], [3.36, 5.52, 39.29], [2.79, 4.38, 38.4], [1.65, 4.96, 37.52], [2.22, 0.38, 36.63], [3.36, 5.53, 35.75], [2.79, 4.39, 34.86], [1.65, 4.96, 33.98], [2.22, 0.38, 33.09], [3.36, 5.53, 32.2], [2.79, 4.39, 31.32], [1.65, 4.96, 30.44], [2.2, 0.39, 29.57], [3.35, 5.54, 28.73], [2.85, 4.48, 27.76], [1.87, 5.4, 26.88], [2.73, 1.42, 40.39], [2.1, 0.14, 41.13], [3.43, 2.8, 40.13], [4.5, 2.09, 39.29], [3.93, 0.95, 38.4], [2.79, 1.53, 37.52], [3.36, 2.67, 36.63], [4.51, 2.1, 35.75], [3.93, 0.96, 34.86], [2.79, 1.53, 33.98], [3.36, 2.67, 33.09], [4.51, 2.1, 32.2], [3.93, 0.96, 31.32], [2.78, 1.54, 30.43], [3.36, 2.67, 29.51], [4.49, 2.08, 28.6], [3.88, 0.89, 27.73], [2.6, 1.22, 26.93], [3.88, 3.7, 40.39], [3.24, 2.43, 41.13], [1.14, 3.95, 40.13], [2.22, 3.24, 39.29], [1.65, 2.1, 38.4], [0.5, 2.67, 37.52], [1.07, 3.81, 36.63], [2.22, 3.24, 35.75], [1.65, 2.1, 34.86], [0.5, 2.67, 33.98], [1.07, 3.81, 33.09], [2.22, 3.24, 32.2], [1.65, 2.1, 31.32], [0.5, 2.67, 30.43], [1.1, 3.81, 29.55], [2.23, 3.26, 28.61], [1.63, 2.05, 27.77], [0.49, 2.63, 26.96], [1.59, 4.85, 40.39], [0.95, 3.58, 41.13], [5.72, 1.66, 40.13], [1.07, 0.95, 39.29], [0.5, 5.53, 38.4], [5.08, 0.38, 37.52], [5.65, 1.53, 36.63], [1.07, 0.96, 35.75], [0.5, 5.53, 34.86], [5.08, 0.38, 33.98], [5.65, 1.53, 33.09], [1.07, 0.96, 32.2], [0.5, 5.53, 31.32], [5.07, 0.39, 30.44], [5.62, 1.53, 29.55], [1.01, 0.96, 28.69], [0.5, 5.52, 27.77], [4.89, 5.65, 26.95], [0.44, 2.56, 40.39], [5.53, 1.29, 41.13]], "relaxed_positions_A": [[2.77, 5.52, 7.04], [0.09, 2.67, 7.04], [2.56, 2.95, 6.87], [0.3, 0.09, 6.87], [4.04, 1.17, 8.67], [4.54, 4.03, 8.66], [2.87, 2.85, 8.88], [5.71, 5.71, 8.88], [1.67, 4.52, 9.16], [1.19, 1.66, 9.16], [2.84, 0.16, 10.94], [0.02, 3.02, 10.94], [3.23, 2.78, 10.91], [5.35, 5.64, 10.91], [1.24, 1.62, 12.65], [1.62, 4.47, 12.65], [0.0, 0.0, 12.93], [2.86, 2.86, 12.93], [4.48, 4.1, 13.21], [4.1, 1.24, 13.21], [2.89, 5.57, 14.95], [5.69, 2.71, 14.95], [2.48, 2.93, 14.95], [0.38, 0.07, 14.95], [4.1, 1.24, 16.69], [4.48, 4.1, 16.69], [2.86, 2.86, 16.97], [0.0, 0.0, 16.97], [1.62, 4.47, 17.25], [1.24, 1.62, 17.25], [2.83, 0.15, 18.99], [0.03, 3.01, 18.99], [3.24, 2.79, 18.99], [5.34, 5.65, 18.99], [1.29, 1.58, 20.7], [1.58, 4.43, 20.73], [0.01, 0.01, 21.0], [2.86, 2.86, 21.05], [4.44, 4.15, 21.21], [4.14, 1.28, 21.23], [2.87, 5.6, 22.89], [0.02, 2.73, 22.82], [2.38, 2.94, 23.14], [0.52, 0.14, 23.02], [4.25, 1.39, 24.26], [4.41, 4.21, 24.15], [3.25, 2.87, 25.18], [5.47, 5.68, 24.9], [1.68, 4.94, 25.58], [0.44, 2.53, 25.75], [4.58, 5.07, 40.15], [5.65, 4.36, 39.32], [5.08, 3.22, 38.42], [3.94, 3.79, 37.54], [4.51, 4.93, 36.66], [5.65, 4.36, 35.77], [5.08, 3.22, 34.89], [3.94, 3.79, 34.0], [4.51, 4.93, 33.11], [5.65, 4.36, 32.23], [5.08, 3.22, 31.34], [3.95, 3.79, 30.44], [4.52, 4.94, 29.58], [0.01, 4.34, 28.71], [5.1, 3.26, 27.79], [4.11, 4.12, 26.99], [5.02, 0.25, 40.41], [4.39, 4.7, 41.16], [2.29, 0.49, 40.15], [3.36, 5.5, 39.32], [2.79, 4.36, 38.42], [1.65, 4.93, 37.54], [2.22, 0.36, 36.66], [3.37, 5.51, 35.77], [2.79, 4.36, 34.89], [1.65, 4.93, 34.0], [2.22, 0.36, 33.11], [3.37, 5.51, 32.23], [2.79, 4.36, 31.34], [1.65, 4.93, 30.46], [2.2, 0.36, 29.59], [3.36, 5.52, 28.74], [2.85, 4.46, 27.78], [1.87, 5.37, 26.89], [2.74, 1.39, 40.41], [2.1, 0.12, 41.16], [3.43, 2.78, 40.15], [4.51, 2.07, 39.32], [3.94, 0.93, 38.42], [2.79, 1.5, 37.54], [3.37, 2.65, 36.66], [4.51, 2.08, 35.77], [3.94, 0.93, 34.89], [2.79, 1.5, 34.0], [3.37, 2.65, 33.11], [4.51, 2.08, 32.23], [3.94, 0.93, 31.34], [2.79, 1.51, 30.45], [3.36, 2.65, 29.52], [4.49, 2.06, 28.62], [3.89, 0.86, 27.74], [2.6, 1.19, 26.94], [3.88, 3.68, 40.41], [3.25, 2.41, 41.16], [1.15, 3.92, 40.15], [2.22, 3.21, 39.32], [1.65, 2.07, 38.42], [0.51, 2.65, 37.54], [1.08, 3.79, 36.66], [2.22, 3.22, 35.77], [1.65, 2.08, 34.89], [0.51, 2.65, 34.0], [1.08, 3.79, 33.11], [2.22, 3.22, 32.23], [1.65, 2.08, 31.34], [0.51, 2.64, 30.45], [1.11, 3.78, 29.57], [2.24, 3.24, 28.62], [1.63, 2.03, 27.78], [0.49, 2.61, 26.97], [1.59, 4.82, 40.41], [0.96, 3.55, 41.16], [5.72, 1.64, 40.15], [1.08, 0.93, 39.32], [0.51, 5.5, 38.42], [5.08, 0.36, 37.54], [5.65, 1.5, 36.66], [1.08, 0.93, 35.77], [0.51, 5.51, 34.89], [5.08, 0.36, 34.0], [5.65, 1.5, 33.11], [1.08, 0.93, 32.23], [0.51, 5.51, 31.34], [5.08, 0.36, 30.46], [5.63, 1.5, 29.56], [1.02, 0.93, 28.7], [0.51, 5.49, 27.78], [4.9, 5.64, 26.97], [0.45, 2.54, 40.41], [5.53, 1.26, 41.16]], "largest_force_eV_per_A": 0.176}, "spins_of_the_dangling_bonds": ["from a start with 2 µB on any atom with only two neighbours, and in our DFT code's spheres, the 5 atoms with dangling bonds on C's joining face keep 0.13 to 0.65 µB, of both signs, when it's bare, and next to none in the joined cell, which started with parallel spins", "spin on the dangling bonds of its joining face lowers C's bare slab by 0.16 J/m², once it's relaxed again", "starting the dangling bonds with spin lowers the joined cell by next to nothing"], "notes_on_the_results": {"warnings": ["Alone, the slab of C has states deep in its gap, as a face that isn't fully reconstructed does. Its bare levels, the dipole and the work may therefore be far from a real surface's, and so may the line-up where the crystals hardly bond.", "The joined cell has rearranged, moving an atom of O in SrSnO₃ by 1.3 Å, and another search could end elsewhere.", "The crystals have begun to react or mix, and the values include that. These atoms have lost at least half of their shortest bonds to their own crystal, and are bonded to the other: 1 O of SrSnO₃ (from Sn to C).", "The dangling bonds' spins were started only in the collinear ways that the method names, on structures that were found without them. r²SCAN often favours magnetism too much, and the real face may have none.", "The bare face of C has an atom with only two neighbours. Such an atom's two spins can lie parallel or paired at nearly the same energy, with quite different levels."], "why_null": "Values of work_of_separation_J_per_m2 that aren't known to be sound are left out."}, "run_times": ["structure search with the learned potential PET-MAD and D3 (140 atoms): 518 s on 16 vCPUs (AMD EPYC).", "r²SCAN+rVV10 potentials and edges of a bulk crystal in our DFT code, 2 runs (2 to 20 atoms): 7 to 15 s each on 16 vCPUs (AMD EPYC).", "HSE06 band edges of a bulk crystal in our DFT code (20 atoms): 12 s on 60 vCPUs (AMD EPYC).", "HSE06 band edges of a bulk crystal in our DFT code (2 atoms): 4 s on 16 vCPUs (AMD EPYC).", "r²SCAN+rVV10 relaxation of a slab in our DFT code, 4 runs (50 to 140 atoms): 37 to 688 s each on 16 vCPUs (AMD EPYC, Intel Xeon).", "r²SCAN+rVV10 single point of a slab in our DFT code, 3 runs (50 to 140 atoms): 14 to 61 s each on 16 vCPUs (AMD EPYC, Intel Xeon).", "r²SCAN+rVV10 single point of a slab, from further starts of its spins, in our DFT code, 6 runs (90 to 140 atoms): 54 to 173 s each on 16 vCPUs (AMD EPYC, Intel Xeon).", "r²SCAN+rVV10 relaxation of a slab, from further starts of its spins, in our DFT code, 5 runs (90 atoms): 523 to 2,733 s each on 16 vCPUs (AMD EPYC, Intel Xeon).", "HSE06 band edges of SrSnO₃, at listed points and over the zone, in our DFT code (20 atoms): 17 s on 16 vCPUs (AMD EPYC).", "HSE06 band edges of C, at listed points and over the zone, in our DFT code (2 atoms): 6 s on 16 vCPUs (AMD EPYC)."]}